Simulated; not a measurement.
{"formula": "Sr4Rh2HfO9", "space_group": "P321", "property": "Bader charges", "method": {"name": "r²SCAN, with Bader's analysis of the density", "program": "our DFT code", "known_error": "In our tests on over 100 crystals, our DFT code's and VASP's mean charges of an element differed by 0.01 e in the median, and by about 0.3 e at most, in perchlorates, where our DFT code's match a calculation with all the electrons."}, "notes": ["Sites are numbered by element in the order of the structure's list, and are given only where an element's atoms differ by 0.05 e or more.", "A Bader charge is not an oxidation state: in a salt it's usually smaller, and in an alloy it also counts how the atoms share the space.", "Our own script averages the atoms' charges, and gives any maximum of the density on a bond between two like atoms of a non-metal or metalloid to those atoms.", "The values leave out spin–orbit coupling.", "The remaining notes are on the crystal's structure and ground state.", "In our tests on compounds of Rh, Ir, Pd, Pt or Au with oxygen or a halogen, the gap in r²SCAN was typically 30 to 50% narrower than HSE06's, which may itself be too wide."], "values": {"mean_charges_e": {"Sr": 1.62, "Rh": 1.21, "Hf": 2.52, "O": -1.27}, "charges_of_unlike_sites_e": {"O1": -1.17, "O2": -1.31, "O3": -1.22, "O4": -1.3, "O5": -1.28}, "mean_basin_volumes_Å3": {"Sr": 16.3, "Rh": 11.6, "Hf": 11.0, "O": 13.5}}, "structure": {"cell": {"a": 9.681, "c": 8.161}, "sites": [["Sr", "3e", 0.3694, 0, 0], ["Sr", "3f", 0.3219, 0, 0.5], ["Sr", "6g", 0.0363, 0.7006, 0.7476], ["Rh", "2c", 0, 0, 0.3333], ["Rh", "2d", "1/3", "2/3", 0.5694], ["Rh", "2d", "1/3", "2/3", 0.9029], ["Hf", "1a", 0, 0, 0], ["Hf", "2d", "1/3", "2/3", 0.2389], ["O", "3f", 0.8428, 0, 0.5], ["O", "6g", 0.0036, 0.1646, 0.1717], ["O", "6g", 0.1609, 0.5153, 0.7363], ["O", "6g", 0.179, 0.6836, 0.0641], ["O", "6g", 0.188, 0.6937, 0.4086]], "relaxed_in": "r²SCAN", "starting_structure": "a guess, made by putting other elements into another crystal's structure, and relaxing or resizing it with learned potentials"}, "ground_state": {"method": "r²SCAN", "program": "our DFT code", "energy_above_hull_meV_per_atom": 0, "magnetic_order": "none"}, "run_times": {"this_property": ["Our DFT code, r²SCAN single point with Bader charges (48 atoms, 80 k-points): 43 s on 16 vCPUs (AMD EPYC)."]}}